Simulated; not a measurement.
{"formula": "Hf6PdSe2", "space_group": "P-62m", "property": "Bader charges", "method": {"name": "r²SCAN, with Bader's analysis of the density", "program": "our DFT code", "known_error": "In our tests on over 100 crystals, our DFT code's and VASP's mean charges of an element differed by 0.01 e in the median, and by about 0.3 e at most, in perchlorates, where our DFT code's match a calculation with all the electrons."}, "notes": ["Sites are numbered by element in the order of the structure's list, and are given only where an element's atoms differ by 0.05 e or more.", "A Bader charge is not an oxidation state: in a salt it's usually smaller, and in an alloy it also counts how the atoms share the space.", "Our own script averages the atoms' charges, and gives any maximum of the density on a bond between two like atoms of a non-metal or metalloid to those atoms.", "Electrons between the atoms, as in an electride, count as an atom's unless the density has a maximum there.", "The values leave out spin–orbit coupling."], "values": {"mean_charges_e": {"Hf": 0.9, "Pd": -2.09, "Se": -1.65}, "charges_of_unlike_sites_e": {"Hf1": 0.79, "Hf2": 1.01}, "mean_basin_volumes_Å3": {"Hf": 17.5, "Pd": 22.5, "Se": 23.5}}, "structure": {"cell": {"a": 7.453, "c": 3.627}, "sites": [["Hf", "3f", 0.4137, 0, 0], ["Hf", "3g", 0.7435, 0, 0.5], ["Pd", "1a", 0, 0, 0], ["Se", "2d", "1/3", "2/3", 0.5]], "relaxed_in": "r²SCAN", "starting_structure": "a guess, made by putting other elements into a known structure and scaling its cell"}, "ground_state": {"method": "r²SCAN", "program": "our DFT code", "energy_above_hull_meV_per_atom": 156, "magnetic_order": "none"}, "run_times": {"this_property": ["Our DFT code, r²SCAN single point with Bader charges (9 atoms, 686 k-points): 40 s on 4 vCPUs (AMD EPYC)."]}}